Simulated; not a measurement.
{"title": "Ordered monolayers of R–PO(OH)₂ (R = benzyl) on bare W(110)", "method": "Plane-wave PAW DFT in VASP 6.6.1, at 0 K with no vibrations. rev-vdW-DF2 relaxed the structures, and r²SCAN+rVV10, optB88-vdW and BEEF-vdW are single points on those. The three vdW-DFs use VASP's recommended PAW datasets at 500 eV, and r²SCAN+rVV10 harder ones at 600 eV. The single points have real-space projectors, a dipole correction and on a metal a finer mesh of k-points than the relaxations. Smearing is Gaussian, of 0.15 eV on a metal and otherwise 0.03, and energies are extrapolated to none. At each density, rigid molecules with extended chains were packed from random starts, the learned potential PET-MAD-S with D3 relaxed and varied the best of those, and DFT relaxed the lowest few. The free molecule is the lowest of up to four conformers, with its chain extended. A second search on the potential began from the lowest arrangements of the heads and their protons that it had found with ethyl tails. Further searches started with a ring lying flat on the face, and at each density also with an upright molecule beside it. That one had to stay bound to the face.", "known_errors": "This kind of calculation missed our marks against measured monolayers, each of which was compared at its measured density, or else at the one with the lowest energy per molecule. For 33 layers the change of work function was off by 0.5 to 0.6 eV (69 to 87%, by the functional), mostly too negative, which is about as poor as guessing one value. Only 8 of those were measured from a clean face, and there rev-vdW-DF2 was off by 0.4 eV (56%). The tilts of 22 were off by 23° (109%), mostly too large. The thicknesses of 13 were off by 18%, and the densities of 18 by 19%, both mostly too small. The energies are unchecked. A second, harder search of 55 random layers found a packing over 0.1 eV lower for 3 of them, by up to 0.3 eV (16%). It moved their changes of work function, which depend strongly on the packing, by about 0.14 eV (12%) on average, and by up to 1.6 eV. Finer k-points moved 16 layers' energies by at most 0.02 eV (0.3% on average). The layer is a perfect crystal with at most three molecules in its cell, on a flat face. So small a cell can space the heads unevenly, which overstates a layer's crowding. A real layer has disordered chains, domains and pinholes, and may rebuild the face, as thiolates do on Cu, Ag and Au by binding adatoms. The search started from the stated form of the head, with acidic protons free to move, so another form may be lower. No barrier to forming the layer, or to its falling apart, was calculated. The energies leave out the entropy that a gas loses on binding, and any solvent, so they don't by themselves say which density forms. ", "face": {"name": "bare W(110)", "made": "The slab was cut from the bulk crystal, with 4 atomic layers. The lowest 2 are held at the bulk's places. It keeps the lattice constants of r²SCAN+rVV10, and was relaxed again in each layer's own cell."}, "molecule": {"formula": "C₇H₉O₃P", "smiles": "OP(=O)(O)Cc1ccccc1", "R": "benzyl"}, "equation": "R–PO(OH)₂ → RPO₃H* + ½ H₂", "notation": "* marks what is on the face, and a negative energy is downhill from the clean face and the gas. A tilt is from the face's normal, and the thickness runs from the clean face's highest atom to each molecule's highest, both other than H, and is averaged over the cell's molecules. The change of work function is that of the vacuum level over the face, against that under the slab.", "layers": [{"molecules_per_nm²": 4.72, "area_per_molecule_Å²": 21.2, "molecules_in_the_cell": 2, "k_points": "5×8", "energy_of_the_equation_per_molecule_eV": {"rev-vdW-DF2": -3.0, "r²SCAN+rVV10": -3.24, "optB88-vdW": -3.26, "BEEF-vdW": -2.23}, "energy_per_area_in_rev-vdW-DF2_eV_per_nm²": -14.2, "change_of_work_function_eV": {"rev-vdW-DF2": -2.62, "r²SCAN+rVV10": -2.73, "optB88-vdW": -2.59, "BEEF-vdW": -2.51}, "work_function_of_the_clean_slab_eV": {"rev-vdW-DF2": 5.07, "r²SCAN+rVV10": 5.01, "optB88-vdW": 5.06, "BEEF-vdW": 5.06}, "tilt_of_each_tail_degrees": [36, 45], "thickness_Å": 8.0, "each_molecule's_bonds_to_the_face_Å": ["O–W 2.19, O–W 2.21, O–W 2.36", "O–W 2.13, O–W 2.20"], "packings_relaxed_with_the_potential": 238, "DFT's_other_packings_above_it_eV_per_molecule": [0.02, 0.02, 0.07, 0.13]}, {"molecules_per_nm²": 4.04, "area_per_molecule_Å²": 24.7, "molecules_in_the_cell": 2, "k_points": "4×9", "energy_of_the_equation_per_molecule_eV": {"rev-vdW-DF2": -3.1, "r²SCAN+rVV10": -3.35, "optB88-vdW": -3.34, "BEEF-vdW": -2.4}, "energy_per_area_in_rev-vdW-DF2_eV_per_nm²": -12.5, "change_of_work_function_eV": {"rev-vdW-DF2": -2.46, "r²SCAN+rVV10": -2.58, "optB88-vdW": -2.42, "BEEF-vdW": -2.36}, "work_function_of_the_clean_slab_eV": {"rev-vdW-DF2": 5.07, "r²SCAN+rVV10": 5.02, "optB88-vdW": 5.07, "BEEF-vdW": 5.07}, "tilt_of_each_tail_degrees": [62, 44], "thickness_Å": 7.5, "each_molecule's_bonds_to_the_face_Å": ["O–W 2.11, O–W 2.26, O–W 2.39", "O–W 2.15, O–W 2.18"], "packings_relaxed_with_the_potential": 238, "DFT's_other_packings_above_it_eV_per_molecule": [0.03]}, {"molecules_per_nm²": 3.54, "area_per_molecule_Å²": 28.3, "molecules_in_the_cell": 1, "k_points": "7×9", "energy_of_the_equation_per_molecule_eV": {"rev-vdW-DF2": -3.07, "r²SCAN+rVV10": -3.32, "optB88-vdW": -3.29, "BEEF-vdW": -2.41}, "energy_per_area_in_rev-vdW-DF2_eV_per_nm²": -10.9, "change_of_work_function_eV": {"rev-vdW-DF2": -2.55, "r²SCAN+rVV10": -2.7, "optB88-vdW": -2.53, "BEEF-vdW": -2.45}, "work_function_of_the_clean_slab_eV": {"rev-vdW-DF2": 5.1, "r²SCAN+rVV10": 5.02, "optB88-vdW": 5.06, "BEEF-vdW": 5.05}, "tilt_of_each_tail_degrees": [65], "thickness_Å": 7.1, "each_molecule's_bonds_to_the_face_Å": ["O–W 2.15, O–W 2.22, O–W 2.45"], "packings_relaxed_with_the_potential": 234, "DFT's_other_packings_above_it_eV_per_molecule": [0.16]}], "between_the_densities": {"molecules_per_nm²_with_the_lowest_energy_per_molecule": {"rev-vdW-DF2": 4.04, "r²SCAN+rVV10": 4.04, "optB88-vdW": 4.04, "BEEF-vdW": 3.54}, "one_density_is_within_0.05_eV_of_the_lowest_in_every_method": true, "energy_of_each_added_molecule_eV": {"from 3.54 to 4.04 per nm²": {"rev-vdW-DF2": -3.3, "r²SCAN+rVV10": -3.5, "optB88-vdW": -3.7, "BEEF-vdW": -2.3}, "from 4.04 to 4.72 per nm²": {"rev-vdW-DF2": -2.4, "r²SCAN+rVV10": -2.6, "optB88-vdW": -2.8, "BEEF-vdW": -1.2}}, "note": "An added molecule's energy is a small difference between two layers, which magnifies their errors several times."}, "structure_of_one_layer": {"molecules_per_nm²": 4.72, "cell_Å": [[0.0, 7.744, 0.0], [-5.476, 0.0, 0.0], [0.0, 0.0, 36.0]], "atoms_Å": ["W -1.83 1.29 1.00 held", "W -0.91 2.58 3.24 held", "W 0.00 3.88 5.49", "W -4.56 5.17 7.75", "W -2.74 3.87 1.00 held", "W -1.83 5.16 3.24 held", "W -0.89 6.45 5.48", "W 0.02 0.02 7.73", "W -3.65 6.45 1.00 held", "W -2.74 0.00 3.24 held", "W -1.84 1.28 5.48", "W -0.94 2.58 7.63", "W -4.56 1.29 1.00 held", "W -3.65 2.58 3.24 held", "W -2.74 3.88 5.49", "W -1.81 5.17 7.69", "W 0.00 3.87 1.00 held", "W -4.56 5.16 3.24 held", "W -3.65 6.46 5.50", "W -2.73 -0.01 7.63", "W -0.91 6.45 1.00 held", "W 0.00 0.00 3.24 held", "W -4.57 1.29 5.49", "W -3.67 2.55 7.72", "O -3.82 2.44 9.93", "P -5.15 1.87 10.42", "O -5.36 0.38 10.06", "O -6.43 2.65 9.82", "C -5.50 2.23 12.16", "C -4.61 1.91 13.34", "C -3.39 1.24 13.25", "C -2.67 0.94 14.41", "C -3.15 1.31 15.67", "C -4.36 2.01 15.76", "C -5.08 2.31 14.61", "H -6.70 3.64 10.05", "H -6.49 1.76 12.32", "H -5.71 3.32 12.16", "H -3.02 0.91 12.28", "H -1.73 0.39 14.34", "H -2.58 1.07 16.57", "H -4.75 2.32 16.74", "H -6.03 2.85 14.68", "O -1.83 4.99 9.88", "P -3.13 5.47 10.56", "O -4.45 5.09 9.88", "O -3.07 7.05 10.67", "C -3.11 4.73 12.20", "C -2.13 5.24 13.23", "C -2.39 4.95 14.58", "C -1.51 5.34 15.59", "C -0.34 6.02 15.26", "C -0.07 6.32 13.92", "C -0.96 5.93 12.91", "H -3.98 7.45 10.43", "H -2.94 3.65 12.00", "H -4.13 4.80 12.61", "H -3.30 4.40 14.84", "H -1.74 5.10 16.63", "H 0.36 6.34 16.04", "H 0.84 6.86 13.67", "H -0.73 6.19 11.87"]}, "run_times": ["rev-vdW-DF2 relaxation of a molecule in VASP, with the learned potential PET-MAD-S choosing the steps, 4 runs (20 atoms): 367 to 584 s each on 32 vCPUs (AMD EPYC).", "single points of a molecule in VASP, in rev-vdW-DF2, optB88-vdW, BEEF-vdW (20 atoms): 721 s on 32 vCPUs (AMD EPYC).", "single points of a molecule in VASP, in r²SCAN+rVV10 (20 atoms): 303 s on 32 vCPUs (AMD EPYC).", "rev-vdW-DF2 relaxation of a molecule in VASP, with the learned potential PET-MAD-S choosing the steps (2 atoms): 160 s on 8 vCPUs (AMD EPYC).", "single points of a molecule in VASP, in rev-vdW-DF2, optB88-vdW, BEEF-vdW (2 atoms): 206 s on 8 vCPUs (AMD EPYC).", "single points of a molecule in VASP, in r²SCAN+rVV10 (2 atoms): 183 s on 8 vCPUs (AMD EPYC).", "search over packings with the learned potential PET-MAD-S and D3, 15 runs (48 to 70 atoms): 205 to 822 s each on 32 vCPUs (AMD EPYC, Intel Xeon).", "rev-vdW-DF2 relaxation in VASP, with the learned potential PET-MAD-S choosing the steps, 8 runs (62 to 66 atoms): 1,273 to 2,932 s each on 32 vCPUs (AMD EPYC, Intel Xeon).", "rev-vdW-DF2 relaxation in VASP, with the learned potential PET-MAD-S choosing the steps, 15 runs (16 to 35 atoms): 922 to 3,981 s each on 16 vCPUs (AMD EPYC, Intel Xeon).", "single points in VASP, in rev-vdW-DF2, optB88-vdW, BEEF-vdW, 5 runs (62 to 66 atoms): 2,066 to 3,644 s each on 32 vCPUs (AMD EPYC, Intel Xeon).", "single points in VASP, in rev-vdW-DF2, optB88-vdW, BEEF-vdW, 9 runs (16 to 35 atoms): 1,745 to 3,674 s each on 16 vCPUs (AMD EPYC, Intel Xeon).", "single points in VASP, in r²SCAN+rVV10, 6 runs (16 to 66 atoms): 2,946 to 6,491 s each on 32 vCPUs (AMD EPYC, Intel Xeon).", "single points in VASP, in rev-vdW-DF2, with spin, 2 runs (62 to 66 atoms): 552 to 847 s each on 32 vCPUs (AMD EPYC).", "search over packings with the learned potential PET-MAD-S and D3, 7 runs (28 to 35 atoms): 120 to 432 s each on 16 vCPUs (AMD EPYC, Intel Xeon).", "single points in VASP, in rev-vdW-DF2, with spin (35 atoms): 698 s on 16 vCPUs (AMD EPYC)."]}